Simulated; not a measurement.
{"what": "One H atom of 25 eV hits bare amorphous Al₂O₃, along the normal, as an ion from a plasma would", "aimed_at": "a point 0.1 Å from the highest Al atom", "series": "Other records change one of the energy, the projectile, the angle, the aim and the surface.", "method": "Born–Oppenheimer dynamics on r²SCAN forces from plane-wave PAW DFT in VASP, at a cutoff of 400 eV, with the PAW files Al_GW, O_GW_new and H_GW, the Γ point, Gaussian smearing of 0.08 eV and no dipole correction. Our script moved the atoms by velocity Verlet, with a varying time step. The slab was relaxed in r²SCAN, to forces of 0.03 eV/Å, and starts at rest, with no thermal or zero-point motion. The H arrives as a neutral atom with 25 eV far from the surface, and stands for an ion that has been neutralised on its way in. It starts spin-polarised, and the total spin is free to change. The atoms at the slab's back are on weak springs, with friction and a mass of at least 16 daltons, so that they take up the shock as a deep solid would. Atoms over 6.0 Å to the side of the first contact have a weaker friction, which takes up what would have spread sideways, unless the projectile has touched them or they're off their sites. Spin-polarised states are tried as atoms come loose. They're also tried every 70 steps while a bond is broken. From 9 fs on, up to 32 more trials come every four steps while a recoil of B, C, N, O, S, Se, Mo or W that has been torn from its bonds has no moment, or has come back with a high spin (when a lower one is tried), and up to 20 of them every ten steps while a bond is broken and there's no spin. A torn recoil counts as loose. If a trial's state is lower, and the atom or group that gains the moment is loose, that gets the difference back as motion, having been pulled back by too high a state. Otherwise the difference is lost. Whatever comes clear of the slab is taken out of the cell, and its energy is corrected for the rest of its way by calculating it and the slab apart. The run ends 60 fs after the last atom had 1 eV or was on its way out, or at a limit of time or steps. It goes on for up to 510 fs after the hardest collision while a halogen, or a projectile heavier than He, is driven in and most of the energy is potential, since it may then rebound. If a bond has changed, an atom other than H is over 2 Å from its place, or the slab has gained or lost an atom, it's then relaxed with its back held, which is a sudden quench.", "surface": "The slab was cut from a glass that the learned potential PET-MAD-S 1.6 quenched from the melt, and that r²SCAN+rVV10 relaxed to zero stress. Its lower part is held, and carries three split water molecules. That potential placed the water, and annealed the slab, and r²SCAN+rVV10 then chose among several forms. This is one patch of 1.1 nm² of one glass, whose sites differ from each other and from other patches'. For this impact it was repeated sideways, to 2 times the area. The cell is Al₇₂O₁₁₄H₁₂, over 222 Å², and 10.1 Å thick. Here only 60 atoms count as its back, and the rest are free.", "known_errors": "This is one trajectory, and no yield or mean. The first collision changes smoothly with the aim and the energy, but what leaves and what damage stays can change wholly with a shift of a few tenths of an Å, as a real surface's vibrations would bring. The surface is undamaged, where one under a plasma is soon disordered. The electrons stay in their ground state, so an ion's neutralisation energy and any heating of the electrons are left out. Along the part of its path that lies no more than 1 Å outside the slab, Lindhard and Scharff's formula puts the projectile's loss to them at 0.4 eV (2% of its energy), which is only a rough guide for so slow an atom, and ignores the slab's gap, which should lessen it. The usual cells' sizes and frictions were tested with the learned potential NEP89 and a ZBL repulsion, on 780 impacts of Ar at 25 to 75 eV on 13 surfaces, against cells of about 800 to 1,500 atoms, which for the amorphous ones were wider but no deeper. The projectile's fate was the same in 97%, and the energy that it kept differed by a mean 0.4% of the impact's. Where either cell lost an atom off its top, both lost as many in about 70%. The counts of broken bonds differed by 28% of their mean. This sort of impact hasn't been checked against measurements.", "depths": "Depths count down from the host's top, which is the highest atom of its own elements in the slab at rest, outside any loose molecule, and are negative above that. Bonds are judged by distance.", "first_atoms_near_the_line_of_flight_in_r²SCAN": [{"atom": "Al", "depth_Å": 0.49, "off_the_line_by_Å": 0.1, "bonded_to": "3 O", "its_shortest_bond_Å": 1.67, "Bader_charge_e": 2.43}, {"atom": "O", "depth_Å": 0.0, "off_the_line_by_Å": 1.69, "bonded_to": "2 Al", "its_shortest_bond_Å": 1.67, "Bader_charge_e": -1.61}, {"atom": "O", "depth_Å": 0.54, "off_the_line_by_Å": 1.58, "bonded_to": "2 Al", "its_shortest_bond_Å": 1.68, "Bader_charge_e": -1.62}, {"atom": "O", "depth_Å": 1.27, "off_the_line_by_Å": 1.58, "bonded_to": "3 Al", "its_shortest_bond_Å": 1.75, "Bader_charge_e": -1.67}], "outcome_in_r²SCAN": "The H is reflected, and keeps 21.91 eV (87.6% of its energy). Nothing else leaves within 88 fs. No bond is left broken or new.", "the_trajectory_in_r²SCAN": {"fs": 88, "steps": 100, "the_projectile's_greatest_depth_Å": -0.17, "its_closest_approaches_Å": {"Al": 0.69, "O": 1.71}, "what_came_clear": [{"what": "H", "through": "the top", "clear_after_fs": 9, "kinetic_energy_far_away_eV": 21.91, "degrees_from_the_normal": 22, "turned_by_degrees": 158, "cost_of_the_rest_of_its_way_when_taken_out_eV": 0.03}], "greatest_kinetic_energy_of_one_of_the_slab's_atoms_eV": {"Al": {"in_the_trajectory": 3.0, "from_a_head-on_collision_of_two_free_atoms": 3.47}, "O": {"in_the_trajectory": 0.44, "from_a_head-on_collision_of_two_free_atoms": 5.58}}, "where_the_energy_is_at_the_end_eV": {"the_motion_of_all_that_left": 21.91, "the_motion_of_all_that_stayed": 1.35, "potential_energy": 1.7, "taken_up_by_friction": 0.06, "lost_by_the_total's_error": -0.02}, "some_steps": {"columns": ["fs", "the projectile's depth, Å", "its kinetic energy, eV", "its nearest atom, Å", "the slab's kinetic energy, eV", "the potential energy, eV"], "rows": [[0.1, -2.66, 25.05, "O 3.15", 0.0, -0.05], [1.0, -2.03, 25.13, "Al 2.52", 0.0, -0.13], [1.9, -1.4, 25.24, "Al 1.89", 0.0, -0.24], [2.9, -0.78, 23.38, "Al 1.27", 0.0, 1.6], [4.1, -0.17, 0.57, "Al 0.69", 0.71, 23.83], [4.5, -0.21, 4.13, "Al 0.74", 1.58, 19.29], [5.7, -0.77, 21.11, "Al 1.40", 2.99, 0.82], [6.7, -1.35, 22.06, "Al 2.07", 2.99, -0.11], [7.6, -1.94, 21.98, "O 2.70", 2.92, 0.04], [8.6, -2.52, 21.94, "O 3.22", 2.85, 0.15], [48.8, null, null, null, 1.12, 1.95]]}}, "the_hardest_collision": {"about": "The step with the greatest force on the projectile, before anything had left. Its potential energy counts from the slab at rest and the projectile far away, and is a single point in each method on r²SCAN's structures.", "fs": 4.1, "depth_Å": -0.17, "nearest_atom": "Al", "distance_Å": 0.69, "r²SCAN_force_eV_per_Å": 93.3, "the_projectile's_kinetic_energy_eV": 0.57, "potential_energy_eV": {"r²SCAN": 23.83, "r²SCAN+rVV10": 23.81, "PBEsol": 23.62, "RPBE": 24.0}, "the_methods'_spread": "0.38 eV, which is 2% of the impact's energy"}, "starting_structure": {"about": "36 atoms at and beneath the first contact, relaxed in r²SCAN. All places are in Cartesian Å, with x and y from the aim, and z from the host's top. The line of flight crosses x = y = 0 at z = -0.49.", "cell": [[10.29, 10.699, 0.0], [-10.437, 10.699, 0.0], [0.0, 0.0, 24.1]], "r²SCAN_gap_on_these_k-points_eV": 4.3, "atoms": ["O -1.68 -0.20 0.00", "Al -0.09 -0.03 -0.49", "O 1.11 1.13 -0.54", "O -1.75 -2.78 -0.64", "O -1.85 4.64 -0.84", "Al -2.73 -1.29 -0.93", "O 3.37 2.89 -1.05", "Al -1.71 -4.40 -1.16", "O -4.35 -2.36 -1.18", "O 3.45 -0.31 -1.19", "O -4.00 0.06 -1.22", "O 2.88 -3.15 -1.23", "O 0.62 -1.45 -1.27", "Al 2.64 1.36 -1.30", "O -4.16 2.85 -1.46", "Al 2.31 -1.63 -1.69", "Al 5.04 -0.96 -1.72", "O -0.08 -4.15 -1.85", "Al -2.65 3.62 -1.92", "Al -0.56 -2.41 -2.18", "Al -3.54 1.34 -2.23", "O -1.89 2.05 -2.26", "O 0.70 3.30 -2.51", "O -1.90 -1.20 -2.57", "O 2.48 1.52 -3.13", "Al -0.36 2.04 -3.15", "Al 2.45 3.35 -3.40", "O 2.38 -1.38 -3.46", "O 0.04 0.35 -3.51", "Al 1.76 0.18 -4.00", "O -0.28 -2.41 -4.08", "Al -1.49 -1.00 -4.30", "O -0.47 2.59 -4.83", "O -1.42 0.08 -5.71", "O 1.52 0.62 -5.73", "Al -0.14 1.26 -5.92"]}, "run_times": ["r²SCAN relaxation in VASP (198 atoms): 1,789 s on 32 vCPUs (AMD EPYC).", "single points of a free atom or molecule in VASP, in several spin states (r²SCAN) (1 atoms): 30 s on 16 vCPUs (AMD EPYC).", "a leg of a r²SCAN trajectory in VASP, 3 runs (199 atoms): 4,587 to 7,836 s each on 32 vCPUs (AMD EPYC).", "single points in VASP (r²SCAN, r²SCAN+rVV10, PBEsol, RPBE), 2 runs (198 to 199 atoms): 621 to 962 s each on 32 vCPUs (AMD EPYC).", "single points of a free atom or molecule in VASP, in several spin states (r²SCAN, r²SCAN+rVV10, PBEsol, RPBE) (1 atoms): 65 s on 16 vCPUs (AMD EPYC).", "r²SCAN relaxation in VASP, after an impact (198 atoms): 2,357 s on 32 vCPUs (Intel Xeon).", "r²SCAN single point in VASP, with Bader's charges by critic2 (198 atoms): 412 s on 32 vCPUs (AMD EPYC)."]}